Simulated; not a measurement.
{"material": "Pnma BaBr₂(100) on R-3c Ba₃W₂O₉(01-12)", "family": "junctions of semiconductors and insulators", "design": {"substrate": "Ba3W2O9", "film": "BaBr2", "fit": 1}, "method": "One abrupt interface between two stoichiometric slabs in vacuum, at 0 K, with the film strained to the substrate. Indices are on the axes of each space group's standard setting. Each crystal was relaxed beforehand in r²SCAN+rVV10 in VASP. The learned potential PET-MAD ranked its faces and endings, and with D3 chose the arrangement, and but for magnetic metals and some other magnets set the film's thinning and inner displacements and each slab's far face, which DFT holds as they are. r²SCAN+rVV10 in our DFT code (PAW, 480 eV, dipole correction) relaxed up to 6 Å on each side of the interface, and the same atoms of each slab alone, for up to three pairs of endings. The values are those of the pair with the highest work of separation less the cost of its two cuts, which is the potential's less what the bare slabs gain in DFT. Band edges are those of the unstrained bulk crystals in HSE06, plus any spin–orbit shift from r²SCAN in VASP, lined up by the atoms' potentials in each slab's middle, and followed to the interface along any field there.", "check_against_measurements": {"summary": "The valence offsets were compared with published measurements on 103 pairs, whatever face was measured, and the conduction offsets on 40, many of them derived from measured gaps. They were 0.91 and 0.93 eV off (root mean square). Half of the valence offsets were within 0.38 eV, but 19 missed by over 1 eV, and the worst by 3.9 eV. Sorted afterwards, those with a face that is said to be made neutral by a partly filled plane, or with a warning of a field, did no better than predicting no change, and those with a gap of over 6 eV were about 1.2 eV off. The work and the dipole are unchecked. About a fifth of the library was added after this comparison: most of its magnets, ordered alloys and semimetals, every crystal of over 24 atoms, and those with Pr, Nd or a noble gas.", "properties": {"valence offset": {"bar": "missed, with a mean error in a change of 0.92 eV, against a bar of 0.35 and 1.76 for predicting no change", "least_change_taken_as_resolved": "0.95 eV"}, "conduction offset": {"bar": "missed, with a mean error in a change of 0.70 eV, against a bar of 0.35 and 1.42 for predicting no change", "least_change_taken_as_resolved": "0.95 eV"}}}, "warnings": ["Only those faces of Ba₃W₂O₉ that have small cells were tried, so it may have one of lower energy.", "Nothing tests how far the two crystals would react in time, or whether this interface could be grown. Other faces, endings or oxygen contents can give very different values."], "caution": "Some of these results are doubtful; see the notes after them.", "substrate": {"formula": "Ba3W2O9", "space_group": "R-3c", "lattice_lengths_A": [10.1, 10.1, 13.839], "face": "(01-12)", "cells_in_the_ending": 1, "outer_planes_before_relaxing": "O₂, Ba₂O₂ at 0.9 Å, W₂O₂ at 1.6 Å, O₂ at 1.8 Å (the cut goes through a plane of O₄, and leaves it partly filled, with O₂)", "on_the_relaxed_bare_face": "each element's outermost atom lies at a depth of 0.0 Å for O, 1.0 Å for Ba and 1.3 Å for W", "hse06_gap_eV": 4.92, "r2scan_rvv10_gap_without_spin_orbit_coupling_eV": 3.89, "spin_orbit_coupling_included": true, "bare_ionisation_energy_eV": 7.13, "bare_electron_affinity_eV": 2.21}, "film": {"formula": "BaBr2", "space_group": "Pnma", "lattice_lengths_A": [8.241, 4.939, 9.924], "face": "(100)", "cells_in_the_ending": 1, "outer_planes_before_relaxing": "Br, Br at 1.0 Å, Ba₂ at 1.8 Å, Br at 2.7 Å", "on_the_relaxed_bare_face": "each element's outermost atom lies at a depth of 0.0 Å for Br and 1.3 Å for Ba", "note": "The lattice lengths are the unstrained crystal's, and the bare levels the strained film's.", "hse06_gap_eV": 5.19, "r2scan_rvv10_gap_without_spin_orbit_coupling_eV": 4.68, "spin_orbit_coupling_included": true, "bare_ionisation_energy_eV": 7.64, "bare_electron_affinity_eV": 2.45}, "fit": "3 cells of BaBr₂(100) on 2 of Ba₃W₂O₉(01-12), with [001] along [2-1-10], in 150.2 Å² and 314 atoms; the film is strained by +1.8% and +0.4% in the plane and −1.1% along its normal", "values": {"valence_offset_eV": 0.25, "conduction_offset_eV": 0.52, "work_of_separation_J_per_m2": 0.39, "shortest_distance_across_A": 2.62, "interface_dipole_eV": 0.76, "alignment": "staggered (type II), with the lower conduction edge in Ba₃W₂O₉ and the higher valence edge in BaBr₂"}, "standard_errors": {"work_of_separation_J_per_m2": 0.01, "valence_offset_eV": 0.03, "conduction_offset_eV": 0.03, "interface_dipole_eV": 0.08, "shortest_distance_across_A": 0.02}, "definitions": {"valence_offset_eV": "The film's valence edge less the substrate's.", "conduction_offset_eV": "The film's conduction edge less the substrate's.", "work_of_separation_J_per_m2": "The energy to part the interface into two relaxed slabs, with the film still strained.", "shortest_distance_across_A": "The shortest distance between an atom of the substrate and one of the film.", "interface_dipole_eV": "How far joining raises the film's levels against the substrate's, from where a common vacuum level puts them.", "standard_errors": "Rough allowances for tied endings, a field in a slab, charge in r²SCAN's bands or a semimetal's gap on the k-mesh. They aren't statistical, and leave out the method's own error."}, "search": ["the learned potential PET-MAD, with D3's dispersion, relaxed 32 placings of 2 pairs of endings, and has a work of separation of 0.40 J/m² for this one", "Ba₃W₂O₉ ends, before relaxing and in one cell of its face, in O₂, Ba₂O₂ at 0.9 Å, W₂O₂ at 1.6 Å, O₂ at 1.8 Å (the cut goes through a plane of O₄, and leaves it partly filled, with O₂)", "BaBr₂ ends, before relaxing and in one cell of its face, in Br, Br at 1.0 Å, Ba₂ at 1.8 Å, Br at 2.7 Å"], "other_endings": ["in the same DFT with BaBr₂ ending in Br, Br at 1.4 Å, Ba₂ at 2.3 Å, which ranks 0.00 J/m² behind: valence offset +0.20 eV, conduction offset +0.47 eV, dipole +0.92 eV and work of separation 0.41 J/m², with a bare ionisation energy of 7.86 eV for BaBr₂ and Ba–O nearest across (its joined cell's furthest atom, of Br, moved 3.26 Å; less sure, for a rearranged joined cell, a rearranged bare slab and the start of a reaction or of mixing)", "another pair of endings ties with the first, in this ranking or in the potential's alone, so its values could have come first"], "bonding": "shortest distance across 2.62 Å (Ba–O, the film's atom first); contacts within 1.17 times their covalent radii and 0.7 Å of both atoms' shortest: Ba–O 2.7 per nm² at 2.62–2.81 Å, Br–Ba 4.0 per nm² at 3.14–3.51 Å", "structure": {"cell_A": [[0.0, 10.1, 0.0], [-14.871, 0.0, 0.0], [0.0, 0.0, 56.0]], "symbols": "O O Ba Ba O O W W O O O O Ba Ba O O O O O O W W O O Ba Ba O O O O Ba Ba O O W W O O O O Ba Ba O O O O O O W W O O Ba Ba O O O O Ba Ba O O W W O O O O Ba Ba O O O O O O W W O O Ba Ba O O O O Ba Ba O O W W O O O O Ba Ba O O O O O O W W O O Ba Ba O O O O Ba Ba O O W W O O O O Ba Ba O O O O O O W W O O Ba Ba O O O O Ba Ba O O W W O O O O Ba Ba O O O O O O W W O O Ba Ba O O O O Ba Ba O O W W O O O O Ba Ba O O O O O O W W O O Ba Ba O O O O Ba Ba O O W W O O O O Ba Ba O O O O O O W W O O Ba Ba O O Br Br Ba Ba Br Br Br Br Ba Ba Br Br Br Br Ba Ba Br Br Br Br Ba Ba Br Br Br Br Ba Ba Br Br Br Br Ba Ba Br Br Br Br Ba Ba Br Br Br Br Ba Ba Br Br Br Br Ba Ba Br Br Br Br Ba Ba Br Br Br Br Ba Ba Br Br Br Br Ba Ba Br Br Br Br Ba Ba Br Br Br Br Ba Ba Br Br Br Br Ba Ba Br Br", "substrate_atoms": 224, "positions_from_the_learned_potential_A": [[-7.05, 1.06, 6.75], [-3.34, 3.99, 6.75], [-5.89, 3.4, 7.75], [-2.17, 1.65, 7.75], [-5.86, 8.51, 7.56], [-2.15, 6.64, 7.56], [-6.44, 0.01, 8.08], [-2.72, 5.04, 8.08], [-4.8, 0.84, 8.34], [-1.08, 4.21, 8.34], [-0.86, 9.45, 8.54], [-4.58, 5.7, 8.54], [-7.36, 6.86, 9.31], [-3.64, 8.3, 9.31], [-7.28, 1.53, 9.41], [-3.56, 3.52, 9.4], [-2.56, 5.76, 10.08], [-6.28, 9.39, 10.08], [-6.05, 4.23, 10.26], [-2.33, 0.82, 10.26], [-4.43, 5.03, 10.51], [-0.71, 0.03, 10.51], [-4.92, 6.69, 11.07], [-1.2, 8.46, 11.07], [-5.0, 1.63, 11.12], [-1.28, 3.42, 11.12], [-3.81, 4.26, 12.03], [-0.09, 0.79, 12.03], [-0.15, 5.86, 12.17], [-3.87, 9.29, 12.17], [-6.4, 8.43, 13.01], [-2.69, 6.72, 13.01], [-6.46, 3.41, 13.05], [-2.74, 1.64, 13.05], [-6.95, 5.05, 13.66], [-3.23, 0.0, 13.66], [-5.36, 5.88, 13.93], [-1.64, 9.27, 13.93], [-1.42, 4.31, 14.01], [-5.14, 0.74, 14.01], [-0.42, 1.72, 14.81], [-4.14, 3.33, 14.81], [-0.42, 6.52, 14.81], [-4.14, 8.63, 14.81], [-3.14, 0.74, 15.6], [-6.86, 4.31, 15.6], [-6.64, 9.27, 15.68], [-2.92, 5.88, 15.68], [-5.05, 0.0, 15.95], [-1.33, 5.05, 15.95], [-5.53, 1.64, 16.56], [-1.82, 3.41, 16.56], [-5.59, 6.72, 16.6], [-1.87, 8.43, 16.6], [-4.41, 9.29, 17.45], [-0.69, 5.86, 17.45], [-0.72, 0.81, 17.59], [-4.44, 4.24, 17.59], [-6.98, 3.38, 18.44], [-3.26, 1.67, 18.44], [-7.04, 8.46, 18.48], [-3.32, 6.69, 18.48], [-0.09, 0.0, 19.08], [-3.81, 5.05, 19.08], [-5.93, 0.83, 19.35], [-2.21, 4.22, 19.35], [-2.0, 9.36, 19.44], [-5.71, 5.79, 19.44], [-1.0, 6.77, 20.23], [-4.71, 8.38, 20.23], [-1.0, 1.47, 20.23], [-4.71, 3.58, 20.23], [-3.71, 5.79, 21.02], [-7.43, 9.36, 21.02], [-7.21, 4.22, 21.11], [-3.5, 0.83, 21.11], [-5.62, 5.05, 21.38], [-1.9, 0.0, 21.38], [-6.11, 6.69, 21.98], [-2.39, 8.46, 21.98], [-6.17, 1.67, 22.02], [-2.45, 3.38, 22.02], [-5.0, 4.24, 22.88], [-1.25, 0.82, 22.86], [-1.34, 5.89, 23.02], [-5.02, 9.25, 23.01], [-0.12, 8.45, 23.88], [-3.84, 6.68, 23.91], [-0.2, 3.42, 23.87], [-3.88, 1.62, 23.87], [-0.69, 5.06, 24.49], [-4.36, 10.07, 24.48], [-6.6, 5.9, 24.95], [-2.74, 9.27, 24.75], [-2.57, 4.32, 24.87], [-6.23, 0.72, 24.87], [-1.51, 1.75, 25.6], [-5.2, 3.28, 25.63], [-1.57, 6.52, 25.71], [-5.21, 8.59, 25.67], [-4.22, 0.72, 26.4], [-0.53, 4.32, 26.4], [-0.3, 9.18, 26.69], [-4.01, 5.82, 26.69], [-6.07, 0.09, 26.87], [-2.4, 4.96, 26.9], [-6.69, 1.69, 27.34], [-2.96, 3.33, 27.32], [-6.65, 6.78, 27.39], [-2.92, 8.4, 27.27], [-5.4, 9.38, 28.36], [-1.74, 5.74, 28.4], [-14.49, 1.06, 6.75], [-10.77, 3.99, 6.75], [-13.33, 3.4, 7.75], [-9.61, 1.65, 7.75], [-13.3, 8.51, 7.56], [-9.59, 6.64, 7.56], [-13.87, 0.01, 8.08], [-10.16, 5.04, 8.08], [-12.23, 0.84, 8.34], [-8.51, 4.21, 8.34], [-8.29, 9.45, 8.54], [-12.01, 5.7, 8.54], [-14.79, 6.86, 9.31], [-11.07, 8.3, 9.31], [-14.71, 1.53, 9.41], [-11.0, 3.52, 9.4], [-9.99, 5.76, 10.08], [-13.71, 9.39, 10.08], [-13.49, 4.23, 10.26], [-9.77, 0.82, 10.26], [-11.87, 5.03, 10.51], [-8.15, 0.03, 10.51], [-12.36, 6.69, 11.07], [-8.64, 8.46, 11.07], [-12.43, 1.63, 11.12], [-8.72, 3.42, 11.12], [-11.25, 4.26, 12.03], [-7.53, 0.79, 12.03], [-7.58, 5.86, 12.17], [-11.3, 9.29, 12.17], [-13.84, 8.43, 13.01], [-10.12, 6.72, 13.01], [-13.9, 3.41, 13.05], [-10.18, 1.64, 13.05], [-14.38, 5.05, 13.66], [-10.67, 0.0, 13.66], [-12.79, 5.88, 13.93], [-9.07, 9.27, 13.93], [-8.86, 4.31, 14.01], [-12.58, 0.74, 14.01], [-7.86, 1.72, 14.81], [-11.57, 3.33, 14.81], [-7.86, 6.52, 14.81], [-11.57, 8.63, 14.81], [-10.57, 0.74, 15.6], [-14.29, 4.31, 15.6], [-14.07, 9.27, 15.68], [-10.36, 5.88, 15.68], [-12.48, 0.0, 15.95], [-8.76, 5.05, 15.95], [-12.97, 1.64, 16.56], [-9.25, 3.41, 16.56], [-13.03, 6.72, 16.6], [-9.31, 8.43, 16.6], [-11.85, 9.29, 17.45], [-8.13, 5.86, 17.45], [-8.16, 0.81, 17.59], [-11.88, 4.24, 17.59], [-14.41, 3.38, 18.44], [-10.7, 1.67, 18.44], [-14.47, 8.46, 18.48], [-10.75, 6.69, 18.48], [-7.52, 0.0, 19.08], [-11.24, 5.05, 19.08], [-13.37, 0.83, 19.35], [-9.65, 4.22, 19.35], [-9.43, 9.36, 19.44], [-13.15, 5.79, 19.44], [-8.43, 6.77, 20.23], [-12.15, 8.38, 20.23], [-8.43, 1.47, 20.23], [-12.15, 3.58, 20.23], [-11.15, 5.79, 21.02], [-14.87, 9.36, 21.02], [-14.65, 4.22, 21.11], [-10.93, 0.83, 21.11], [-13.06, 5.05, 21.38], [-9.34, 0.0, 21.38], [-13.54, 6.69, 21.98], [-9.83, 8.46, 21.98], [-13.6, 1.67, 22.02], [-9.88, 3.38, 22.02], [-12.41, 4.23, 22.87], [-8.7, 0.83, 22.86], [-8.77, 5.91, 23.17], [-12.46, 9.25, 23.06], [-7.54, 8.47, 23.91], [-11.32, 6.68, 23.94], [-7.64, 3.45, 24.11], [-11.37, 1.62, 23.94], [-8.22, 5.08, 24.68], [-11.85, 10.09, 24.54], [-13.97, 5.89, 24.73], [-10.23, 9.29, 24.82], [-10.05, 4.31, 24.97], [-13.74, 0.68, 24.91], [-8.99, 1.8, 25.78], [-12.72, 3.26, 25.7], [-9.14, 6.55, 25.88], [-12.72, 8.59, 25.74], [-11.75, 0.69, 26.48], [-8.15, 4.42, 26.69], [-7.65, 9.29, 26.6], [-11.63, 5.8, 26.64], [-13.61, 0.01, 26.93], [-10.0, 5.0, 27.07], [-14.28, 1.6, 27.34], [-10.6, 3.36, 27.43], [-14.15, 6.64, 27.3], [-10.5, 8.42, 27.31], [-12.98, 9.4, 28.49], [-9.8, 5.83, 28.66], [-1.42, 1.93, 49.25], [-1.43, 8.05, 48.98], [-1.43, 5.05, 47.65], [-3.9, 0.06, 47.97], [-3.91, 3.23, 46.87], [-3.9, 7.13, 46.07], [-1.43, 0.43, 45.52], [-1.43, 4.55, 44.47], [-1.43, 7.67, 43.69], [-3.91, 2.62, 43.66], [-3.91, 9.58, 42.83], [-3.91, 5.54, 41.86], [-1.43, 2.08, 41.41], [-1.43, 8.14, 40.44], [-1.43, 5.0, 39.61], [-3.91, 10.05, 39.58], [-3.91, 3.09, 38.75], [-3.91, 7.13, 37.78], [-1.43, 0.49, 37.34], [-1.43, 4.53, 36.37], [-1.43, 7.67, 35.53], [-3.91, 2.62, 35.51], [-3.8, 9.55, 34.33], [-3.78, 5.57, 33.73], [-1.27, 2.37, 33.16], [-1.74, 9.45, 30.13], [-1.55, 4.86, 30.91], [-4.73, 9.95, 30.82], [-4.2, 2.96, 30.34], [-4.42, 6.71, 29.99], [-6.37, 1.93, 49.25], [-6.38, 8.05, 48.98], [-6.39, 5.05, 47.65], [-8.86, 0.06, 47.97], [-8.87, 3.23, 46.87], [-8.86, 7.13, 46.07], [-6.38, 0.43, 45.52], [-6.38, 4.55, 44.47], [-6.38, 7.67, 43.69], [-8.86, 2.62, 43.66], [-8.86, 9.58, 42.83], [-8.86, 5.54, 41.86], [-6.38, 2.08, 41.41], [-6.38, 8.14, 40.44], [-6.38, 5.0, 39.61], [-8.86, 10.05, 39.58], [-8.86, 3.09, 38.75], [-8.86, 7.13, 37.78], [-6.38, 0.49, 37.34], [-6.38, 4.53, 36.37], [-6.38, 7.67, 35.53], [-8.86, 2.62, 35.51], [-8.9, 9.61, 34.9], [-8.97, 5.42, 33.66], [-6.43, 2.0, 33.35], [-6.71, 8.09, 32.49], [-6.31, 4.89, 31.79], [-8.94, 0.42, 31.86], [-8.51, 3.15, 30.23], [-8.34, 8.59, 29.6], [-11.33, 1.93, 49.25], [-11.34, 8.05, 48.98], [-11.34, 5.05, 47.65], [-13.82, 0.06, 47.97], [-13.82, 3.23, 46.87], [-13.82, 7.13, 46.07], [-11.34, 0.43, 45.52], [-11.34, 4.55, 44.47], [-11.34, 7.67, 43.69], [-13.82, 2.62, 43.66], [-13.82, 9.58, 42.83], [-13.82, 5.54, 41.86], [-11.34, 2.08, 41.41], [-11.34, 8.14, 40.44], [-11.34, 5.0, 39.61], [-13.82, 10.05, 39.58], [-13.82, 3.09, 38.75], [-13.82, 7.13, 37.78], [-11.34, 0.49, 37.34], [-11.34, 4.53, 36.37], [-11.34, 7.67, 35.53], [-13.82, 2.62, 35.51], [-13.9, 9.59, 34.37], [-13.82, 5.71, 33.93], [-11.34, 2.27, 33.07], [-11.15, 8.3, 32.15], [-11.09, 5.13, 30.96], [-13.66, 0.12, 30.95], [-13.58, 3.29, 29.96], [-13.89, 6.89, 30.48]], "relaxed_positions_A": [[-7.05, 1.06, 6.75], [-3.34, 3.99, 6.75], [-5.89, 3.4, 7.75], [-2.17, 1.65, 7.75], [-5.86, 8.51, 7.56], [-2.15, 6.64, 7.56], [-6.44, 0.01, 8.08], [-2.72, 5.04, 8.08], [-4.8, 0.84, 8.34], [-1.08, 4.21, 8.34], [-0.86, 9.45, 8.54], [-4.58, 5.7, 8.54], [-7.36, 6.86, 9.31], [-3.64, 8.3, 9.31], [-7.28, 1.53, 9.41], [-3.56, 3.52, 9.4], [-2.56, 5.76, 10.08], [-6.28, 9.39, 10.08], [-6.05, 4.23, 10.26], [-2.33, 0.82, 10.26], [-4.43, 5.03, 10.51], [-0.71, 0.03, 10.51], [-4.92, 6.69, 11.07], [-1.2, 8.46, 11.07], [-5.0, 1.63, 11.12], [-1.28, 3.42, 11.12], [-3.81, 4.26, 12.03], [-0.09, 0.79, 12.03], [-0.15, 5.86, 12.17], [-3.87, 9.29, 12.17], [-6.4, 8.43, 13.01], [-2.69, 6.72, 13.01], [-6.46, 3.41, 13.05], [-2.74, 1.64, 13.05], [-6.95, 5.05, 13.66], [-3.23, 0.0, 13.66], [-5.36, 5.88, 13.93], [-1.64, 9.27, 13.93], [-1.42, 4.31, 14.01], [-5.14, 0.74, 14.01], [-0.42, 1.72, 14.81], [-4.14, 3.33, 14.81], [-0.42, 6.52, 14.81], [-4.14, 8.63, 14.81], [-3.14, 0.74, 15.6], [-6.86, 4.31, 15.6], [-6.64, 9.27, 15.68], [-2.92, 5.88, 15.68], [-5.05, 0.0, 15.95], [-1.33, 5.05, 15.95], [-5.53, 1.64, 16.56], [-1.82, 3.41, 16.56], [-5.59, 6.72, 16.6], [-1.87, 8.43, 16.6], [-4.41, 9.29, 17.45], [-0.69, 5.86, 17.45], [-0.72, 0.81, 17.59], [-4.44, 4.24, 17.59], [-6.98, 3.38, 18.44], [-3.26, 1.67, 18.44], [-7.04, 8.46, 18.48], [-3.32, 6.69, 18.48], [-0.09, 0.0, 19.08], [-3.81, 5.05, 19.08], [-5.93, 0.83, 19.35], [-2.21, 4.22, 19.35], [-2.0, 9.36, 19.44], [-5.71, 5.79, 19.44], [-1.0, 6.77, 20.23], [-4.71, 8.38, 20.23], [-1.0, 1.47, 20.23], [-4.71, 3.58, 20.23], [-3.71, 5.79, 21.02], [-7.43, 9.36, 21.02], [-7.21, 4.22, 21.11], [-3.5, 0.83, 21.11], [-5.62, 5.05, 21.38], [-1.9, 0.0, 21.38], [-6.11, 6.69, 21.98], [-2.39, 8.46, 21.98], [-6.17, 1.67, 22.02], [-2.45, 3.38, 22.02], [-5.0, 4.24, 22.88], [-1.26, 0.81, 22.86], [-1.34, 5.87, 23.0], [-5.01, 9.26, 22.99], [-0.12, 8.45, 23.88], [-3.85, 6.68, 23.9], [-0.19, 3.42, 23.87], [-3.88, 1.61, 23.86], [-0.69, 5.05, 24.47], [-4.36, 10.07, 24.46], [-6.61, 5.89, 24.94], [-2.74, 9.28, 24.73], [-2.56, 4.31, 24.87], [-6.23, 0.73, 24.85], [-1.5, 1.73, 25.62], [-5.19, 3.3, 25.6], [-1.56, 6.52, 25.68], [-5.2, 8.6, 25.66], [-4.22, 0.73, 26.38], [-0.53, 4.33, 26.39], [-0.28, 9.18, 26.66], [-4.0, 5.81, 26.67], [-6.07, 0.11, 26.86], [-2.39, 4.95, 26.9], [-6.69, 1.7, 27.34], [-2.93, 3.34, 27.35], [-6.6, 6.8, 27.37], [-2.9, 8.4, 27.27], [-5.4, 9.39, 28.34], [-1.73, 5.76, 28.38], [-14.49, 1.06, 6.75], [-10.77, 3.99, 6.75], [-13.33, 3.4, 7.75], [-9.61, 1.65, 7.75], [-13.3, 8.51, 7.56], [-9.59, 6.64, 7.56], [-13.87, 0.01, 8.08], [-10.16, 5.04, 8.08], [-12.23, 0.84, 8.34], [-8.51, 4.21, 8.34], [-8.29, 9.45, 8.54], [-12.01, 5.7, 8.54], [-14.79, 6.86, 9.31], [-11.07, 8.3, 9.31], [-14.71, 1.53, 9.41], [-11.0, 3.52, 9.4], [-9.99, 5.76, 10.08], [-13.71, 9.39, 10.08], [-13.49, 4.23, 10.26], [-9.77, 0.82, 10.26], [-11.87, 5.03, 10.51], [-8.15, 0.03, 10.51], [-12.36, 6.69, 11.07], [-8.64, 8.46, 11.07], [-12.43, 1.63, 11.12], [-8.72, 3.42, 11.12], [-11.25, 4.26, 12.03], [-7.53, 0.79, 12.03], [-7.58, 5.86, 12.17], [-11.3, 9.29, 12.17], [-13.84, 8.43, 13.01], [-10.12, 6.72, 13.01], [-13.9, 3.41, 13.05], [-10.18, 1.64, 13.05], [-14.38, 5.05, 13.66], [-10.67, 0.0, 13.66], [-12.79, 5.88, 13.93], [-9.07, 9.27, 13.93], [-8.86, 4.31, 14.01], [-12.58, 0.74, 14.01], [-7.86, 1.72, 14.81], [-11.57, 3.33, 14.81], [-7.86, 6.52, 14.81], [-11.57, 8.63, 14.81], [-10.57, 0.74, 15.6], [-14.29, 4.31, 15.6], [-14.07, 9.27, 15.68], [-10.36, 5.88, 15.68], [-12.48, 0.0, 15.95], [-8.76, 5.05, 15.95], [-12.97, 1.64, 16.56], [-9.25, 3.41, 16.56], [-13.03, 6.72, 16.6], [-9.31, 8.43, 16.6], [-11.85, 9.29, 17.45], [-8.13, 5.86, 17.45], [-8.16, 0.81, 17.59], [-11.88, 4.24, 17.59], [-14.41, 3.38, 18.44], [-10.7, 1.67, 18.44], [-14.47, 8.46, 18.48], [-10.75, 6.69, 18.48], [-7.52, 0.0, 19.08], [-11.24, 5.05, 19.08], [-13.37, 0.83, 19.35], [-9.65, 4.22, 19.35], [-9.43, 9.36, 19.44], [-13.15, 5.79, 19.44], [-8.43, 6.77, 20.23], [-12.15, 8.38, 20.23], [-8.43, 1.47, 20.23], [-12.15, 3.58, 20.23], [-11.15, 5.79, 21.02], [-14.87, 9.36, 21.02], [-14.65, 4.22, 21.11], [-10.93, 0.83, 21.11], [-13.06, 5.05, 21.38], [-9.34, 0.0, 21.38], [-13.54, 6.69, 21.98], [-9.83, 8.46, 21.98], [-13.6, 1.67, 22.02], [-9.88, 3.38, 22.02], [-12.42, 4.23, 22.87], [-8.7, 0.82, 22.87], [-8.76, 5.9, 23.14], [-12.46, 9.25, 23.04], [-7.55, 8.46, 23.9], [-11.32, 6.68, 23.93], [-7.62, 3.46, 24.1], [-11.35, 1.62, 23.92], [-8.23, 5.08, 24.65], [-11.85, 10.09, 24.52], [-13.96, 5.89, 24.71], [-10.23, 9.29, 24.8], [-10.03, 4.3, 24.94], [-13.73, 0.68, 24.88], [-8.98, 1.78, 25.74], [-12.7, 3.27, 25.68], [-9.13, 6.55, 25.86], [-12.71, 8.59, 25.72], [-11.74, 0.69, 26.47], [-8.15, 4.43, 26.68], [-7.64, 9.3, 26.57], [-11.6, 5.79, 26.6], [-13.58, 0.01, 26.93], [-9.98, 5.0, 27.08], [-14.24, 1.6, 27.34], [-10.59, 3.36, 27.42], [-14.13, 6.64, 27.29], [-10.46, 8.42, 27.3], [-12.97, 9.39, 28.48], [-9.83, 5.83, 28.67], [-1.4, 1.91, 49.23], [-1.41, 8.03, 48.95], [-1.41, 5.03, 47.62], [-3.89, 0.04, 47.94], [-3.89, 3.21, 46.85], [-3.89, 7.11, 46.05], [-1.41, 0.41, 45.5], [-1.41, 4.53, 44.45], [-1.41, 7.65, 43.66], [-3.89, 2.6, 43.64], [-3.89, 9.56, 42.8], [-3.89, 5.52, 41.84], [-1.41, 2.06, 41.39], [-1.41, 8.12, 40.42], [-1.41, 4.98, 39.59], [-3.89, 10.03, 39.56], [-3.89, 3.07, 38.73], [-3.89, 7.11, 37.76], [-1.41, 0.47, 37.31], [-1.41, 4.51, 36.34], [-1.41, 7.65, 35.51], [-3.89, 2.6, 35.49], [-3.78, 9.53, 34.31], [-3.76, 5.56, 33.7], [-1.28, 2.33, 33.16], [-1.76, 9.9, 29.91], [-1.58, 4.76, 30.86], [-4.75, 9.95, 30.82], [-4.29, 2.97, 30.33], [-4.36, 6.74, 30.0], [-6.36, 1.91, 49.23], [-6.37, 8.03, 48.95], [-6.37, 5.03, 47.62], [-8.85, 0.04, 47.94], [-8.85, 3.21, 46.85], [-8.84, 7.11, 46.05], [-6.37, 0.41, 45.5], [-6.37, 4.53, 44.45], [-6.37, 7.65, 43.66], [-8.85, 2.6, 43.64], [-8.85, 9.56, 42.8], [-8.85, 5.52, 41.84], [-6.37, 2.06, 41.39], [-6.37, 8.12, 40.42], [-6.37, 4.98, 39.59], [-8.85, 10.03, 39.56], [-8.85, 3.07, 38.73], [-8.85, 7.11, 37.76], [-6.37, 0.47, 37.31], [-6.37, 4.51, 36.34], [-6.37, 7.65, 35.51], [-8.85, 2.6, 35.49], [-8.89, 9.59, 34.89], [-8.98, 5.45, 33.68], [-6.42, 1.99, 33.34], [-6.72, 8.08, 32.49], [-6.33, 4.91, 31.78], [-8.94, 0.42, 31.87], [-8.58, 3.17, 30.29], [-8.3, 8.67, 29.57], [-11.32, 1.91, 49.23], [-11.32, 8.03, 48.95], [-11.33, 5.03, 47.62], [-13.8, 0.04, 47.94], [-13.81, 3.21, 46.85], [-13.8, 7.11, 46.05], [-11.32, 0.41, 45.5], [-11.33, 4.53, 44.45], [-11.33, 7.65, 43.66], [-13.8, 2.6, 43.64], [-13.8, 9.56, 42.8], [-13.8, 5.52, 41.84], [-11.33, 2.06, 41.39], [-11.33, 8.12, 40.42], [-11.33, 4.98, 39.59], [-13.8, 10.03, 39.56], [-13.8, 3.07, 38.73], [-13.8, 7.11, 37.76], [-11.33, 0.47, 37.31], [-11.33, 4.51, 36.34], [-11.33, 7.65, 35.51], [-13.8, 2.6, 35.49], [-13.89, 9.55, 34.36], [-13.75, 5.65, 33.87], [-11.35, 2.23, 33.09], [-11.16, 8.3, 32.1], [-11.16, 5.15, 31.05], [-13.68, 0.11, 30.97], [-13.58, 3.3, 29.98], [-14.06, 6.96, 30.5]], "largest_force_eV_per_A": 0.072}, "notes_on_the_results": {"warnings": ["Ba₃W₂O₉'s bare levels, and so the dipole, are those of its partly filled plane, and may be far from a real surface's. So may the line-up, where the crystals hardly bond.", "The joined cell has rearranged, moving an atom of Br in BaBr₂ by 3.0 Å, and another search could end elsewhere.", "The crystals have begun to react or mix, and the values include that. These atoms have lost at least half of their shortest bonds to their own crystal, and are bonded to the other: 1 Br of BaBr₂ (from Ba to Ba)."]}, "run_times": ["structure search with the learned potential PET-MAD and D3 (314 atoms): 797 s on 16 vCPUs (Intel Xeon).", "r²SCAN+rVV10 potentials and edges of a bulk crystal in our DFT code, 2 runs (12 to 28 atoms): 6 to 11 s each on 16 vCPUs (AMD EPYC, Intel Xeon).", "HSE06 band edges of a bulk crystal in our DFT code (28 atoms): 9 s on 60 vCPUs (AMD EPYC).", "HSE06 band edges of a bulk crystal in our DFT code (12 atoms): 11 s on 16 vCPUs (Intel Xeon).", "r²SCAN+rVV10 relaxation of a slab in our DFT code (314 atoms): 1,047 s on 60 vCPUs (Intel Xeon).", "r²SCAN+rVV10 single point of a slab in our DFT code (314 atoms): 253 s on 60 vCPUs (Intel Xeon).", "r²SCAN+rVV10 relaxation of a slab in our DFT code, 4 runs (90 to 314 atoms): 39 to 1,537 s each on 16 vCPUs (AMD EPYC, Intel Xeon).", "r²SCAN+rVV10 single point of a slab in our DFT code, 4 runs (90 to 314 atoms): 54 to 865 s each on 16 vCPUs (Intel Xeon)."]}